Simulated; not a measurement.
{"material": "Pm-3n Nb₃Ge(110) on F-43m InAs(110)", "family": "metals on semiconductors and insulators", "design": {"substrate": "InAs", "film": "Nb3Ge", "fit": 1}, "method": "One abrupt interface between two stoichiometric slabs in vacuum, at 0 K, with the film strained to the substrate. Indices are on the axes of each space group's standard setting. Each crystal was relaxed beforehand in r²SCAN+rVV10 in VASP. The learned potential PET-MAD ranked its faces and endings, and with D3 chose the arrangement, and but for magnetic metals and some other magnets set the film's thinning and inner displacements and each slab's far face, which DFT holds as they are. r²SCAN+rVV10 in our DFT code (PAW, 480 eV, dipole correction) relaxed up to 6 Å on each side of the interface, and the same atoms of each slab alone, for up to three pairs of endings. The values are those of the pair with the highest work of separation less the cost of its two cuts, which is the potential's less what the bare slabs gain in DFT. Band edges are those of the unstrained bulk crystals in HSE06, plus any spin–orbit shift from r²SCAN in VASP, lined up by the atoms' potentials in each slab's middle, and followed to the interface along any field there.", "check_against_measurements": {"summary": "The barriers were compared with published measurements on 249 pairs, whatever face was measured and with a pair's two barriers related by its measured gap, and were 0.45 eV off for electrons and 0.53 for holes (root mean square), with the largest misses on wide gaps. Their differences between two substrates under one metal beat predicting none, though for electrons only narrowly without the gaps of over 5 eV, but those between two metals on one substrate didn't: they were 0.44 eV off against 0.38, though 70% of those measured at 0.2 eV or more had the right sign. The works were compared with those of 62 pairs, mostly from liquid drops on ceramics or glass and then raised by 28% (the median by which the solid metals' calculated surface energies exceed their liquids' measured surface tensions), and were 0.76 J/m² too high on average, most of all on nitrides, SiC and diamond, and their differences were worse than predicting none (1.04 against 0.54 J/m²). The dipole is unchecked. Where two metals' barriers were calculated to differ by 0.65 eV or more, the measured difference was typically a third of that, so a ranking of metals is the calculation's, and may not hold in real contacts. The 25 electron barriers that were calculated at 0.6 eV or less, with 1.5 eV or more for holes, were 0.5 eV too low on average. About a fifth of the library was added after this comparison: most of its magnets, ordered alloys and semimetals, every crystal of over 24 atoms, and those with Pr, Nd or a noble gas. Eleven electron barriers with those metals, seven of them Cr's, were then 0.77 eV off, or 0.43 without Cr on BN, which was 2.2 eV too low. Three more were stopped unfinished.", "properties": {"electron barrier": {"bar": "missed, with an error in a change of substrate of 0.63 eV, against a bar of 0.40 and 1.31 for predicting no change", "least_change_taken_as_resolved": "0.65 eV"}, "hole barrier": {"bar": "missed, with an error in a change of substrate of 0.80 eV, against a bar of 0.40 and 1.71 for predicting no change", "least_change_taken_as_resolved": "0.8 eV"}}, "failed": {"a barrier's change between two metals on one substrate": "an error of 0.44 eV, against a bar of 0.40 and 0.38 for predicting no change", "work of separation": "an error in a change of 1.04 J/m², against a bar of 0.45 and 0.54 for predicting no change"}}, "known_limit": "Against measurements of liquid metals on crystals with a gap, this method's works of separation did worse than predicting no change. They are those of ideal, clean faces, and can be many times the measured ones, above all on diamond, SiC and nitrides. Our DFT code often warns that a k-mesh, which is shifted off Γ, lacks the crystal's symmetry. For 107 bulk crystals with that warning, the HSE06 gaps were within 0.1 eV of VASP's. Its effect on the slabs is untested.", "warnings": ["Nothing tests how far the two crystals would react in time, or whether this interface could be grown. Other faces, endings or oxygen contents can give very different values."], "caution": "Some of these results are doubtful; see the notes after them.", "substrate": {"formula": "InAs", "space_group": "F-43m", "lattice_lengths_A": [6.088, 6.088, 6.088], "face": "(110)", "cells_in_the_ending": 1, "outer_planes_before_relaxing": "InAs, InAs at 2.2 Å", "on_the_relaxed_bare_face": "each element's outermost atom lies at a depth of 0.0 Å for As and 0.7 Å for In", "hse06_gap_eV": 0.29, "r2scan_rvv10_gap_without_spin_orbit_coupling_eV": 0.12, "spin_orbit_coupling_included": true, "bare_ionisation_energy_eV": 5.13, "bare_electron_affinity_eV": 4.84}, "film": {"formula": "Nb3Ge", "space_group": "Pm-3n", "lattice_lengths_A": [5.134, 5.134, 5.134], "face": "(110)", "cells_in_the_ending": 1, "outer_planes_before_relaxing": "Nb₂, Nb₂ at 0.9 Å, Nb₂ at 1.8 Å, Ge₂ at 2.7 Å", "on_the_relaxed_bare_face": "each element's outermost atom lies at a depth of 0.0 Å for Nb and 2.6 Å for Ge", "note": "The lattice lengths are the unstrained crystal's, and the bare levels the strained film's.", "bare_work_function_eV": 3.64}, "fit": "2 cells of Nb₃Ge(110) on 3 of InAs(110), with [1-10] along [1-1-2], in 78.6 Å² and 130 atoms; the film is strained by +2.7% and +2.7% in the plane and −2.0% along its normal", "values": {"electron_barrier_eV": -0.1, "hole_barrier_eV": 0.39, "work_of_separation_J_per_m2": 2.94, "shortest_distance_across_A": 2.58, "interface_dipole_eV": -1.1}, "standard_errors": {"electron_barrier_eV": 0.2, "hole_barrier_eV": 0.2, "interface_dipole_eV": 0.2}, "definitions": {"electron_barrier_eV": "The substrate's conduction edge less the Fermi level.", "hole_barrier_eV": "The Fermi level less the substrate's valence edge.", "work_of_separation_J_per_m2": "The energy to part the interface into two relaxed slabs, with the film still strained.", "shortest_distance_across_A": "The shortest distance between an atom of the substrate and one of the film.", "interface_dipole_eV": "How far joining raises the film's levels against the substrate's, from where a common vacuum level puts them.", "standard_errors": "Rough allowances for tied endings, a field in a slab, charge in r²SCAN's bands or a semimetal's gap on the k-mesh. They aren't statistical, and leave out the method's own error."}, "search": ["the learned potential PET-MAD, with D3's dispersion, relaxed 32 placings of 3 pairs of endings, and has a work of separation of 3.08 J/m² for this one", "InAs ends, before relaxing and in one cell of its face, in InAs, InAs at 2.2 Å", "Nb₃Ge ends, before relaxing and in one cell of its face, in Nb₂, Nb₂ at 0.9 Å, Nb₂ at 1.8 Å, Ge₂ at 2.7 Å"], "other_endings": ["in the same DFT with Nb₃Ge ending in Ge, Nb₂ at 0.9 Å, Nb₂ at 1.8 Å, Nb₂ at 2.7 Å (the cut goes through a plane of Ge₂, and leaves it partly filled, with Ge), which ranks 0.73 J/m² behind: electron barrier −0.24 eV, hole barrier 0.53 eV, dipole −0.16 eV and work of separation 2.22 J/m², with a bare work function of 4.44 eV for Nb₃Ge and Ge–As nearest across (its joined cell's furthest atom, of As, moved 2.11 Å; less sure, for charge in r²SCAN's own bands, a negative barrier, a rearranged joined cell and the start of a reaction or of mixing)"], "bonding": "shortest distance across 2.58 Å (Nb–As, the film's atom first); contacts within 1.17 times their covalent radii and 0.7 Å of both atoms' shortest: Nb–As 19.1 per nm² at 2.58–3.03 Å, Nb–In 19.1 per nm² at 2.88–3.32 Å", "structure": {"cell_A": [[4.305, 6.088, 0.0], [-8.609, 6.088, 0.0], [0.0, 0.0, 50.4]], "symbols": "In As In As In As In As In As In As In As In As In As In As In As In As In As In As In As In As In As In As In As In As In As In As In As In As In As In As In As In As In As In As In As In As In As Ge Ge Nb Nb Nb Nb Nb Nb Ge Ge Nb Nb Nb Nb Nb Nb Ge Ge Nb Nb Nb Nb Nb Nb Ge Ge Nb Nb Nb Nb Nb Nb Ge Ge Nb Nb Nb Nb Nb Nb Ge Ge Nb Nb Nb Nb Nb Nb Ge Ge Nb Nb Nb Nb Nb Nb Ge Ge Nb Nb Nb Nb Nb Nb", "substrate_atoms": 66, "positions_from_the_learned_potential_A": [[-4.3, 6.52, 7.89], [-2.15, 7.81, 7.16], [-2.14, 9.12, 9.47], [-4.3, 10.64, 9.59], [-4.3, 6.11, 11.74], [-2.15, 7.64, 11.69], [-2.15, 9.13, 13.86], [-4.3, 10.65, 13.86], [-4.3, 6.09, 16.01], [-2.15, 7.61, 16.01], [-2.15, 9.13, 18.17], [-4.3, 4.57, 18.17], [-4.3, 6.09, 20.32], [-2.15, 7.61, 20.32], [-2.15, 9.13, 22.47], [-4.3, 10.65, 22.47], [-4.35, 6.18, 24.53], [-2.11, 7.48, 24.47], [-2.05, 9.32, 26.24], [-4.14, 10.71, 27.03], [-5.0, 4.34, 29.2], [-0.87, 7.78, 28.13], [0.0, 0.43, 7.89], [-6.45, 7.81, 7.16], [-6.45, 9.12, 9.47], [0.01, 4.55, 9.59], [0.0, 0.02, 11.74], [-6.45, 7.64, 11.69], [-6.46, 9.13, 13.86], [0.0, 4.57, 13.86], [-4.3, 12.18, 16.01], [-6.46, 7.61, 16.01], [2.15, 3.04, 18.17], [-4.3, 10.65, 18.17], [0.0, 0.0, 20.32], [-6.46, 7.61, 20.32], [2.15, 3.04, 22.47], [0.0, 4.57, 22.47], [4.26, 6.05, 24.72], [-6.51, 7.62, 24.54], [-6.28, 9.13, 26.68], [0.01, 4.33, 26.87], [-6.5, 6.79, 28.22], [-4.98, 8.73, 29.66], [0.0, 6.52, 7.89], [-2.15, 1.72, 7.16], [-2.14, 3.03, 9.47], [-4.3, 4.55, 9.59], [0.0, 6.11, 11.74], [-2.15, 1.55, 11.69], [-2.15, 3.04, 13.86], [-4.3, 4.57, 13.86], [-0.0, 6.09, 16.01], [2.15, 7.61, 16.01], [-2.15, 3.04, 18.17], [-0.0, 4.57, 18.17], [0.0, 6.09, 20.32], [2.15, 7.61, 20.32], [-2.15, 3.04, 22.47], [-4.3, 4.57, 22.47], [0.06, 5.96, 24.73], [2.13, 7.59, 24.75], [-2.26, 2.75, 27.14], [-4.17, 4.66, 26.65], [-0.85, 5.36, 29.17], [-0.89, 1.06, 29.56], [-5.15, 8.63, 43.24], [-0.76, 1.13, 43.24], [0.88, 3.47, 42.64], [-6.79, 6.3, 42.63], [-5.11, 10.97, 41.72], [1.35, 6.4, 41.72], [-0.2, 1.93, 40.8], [-5.72, 7.83, 40.79], [-7.27, 5.62, 39.92], [1.36, 4.14, 39.92], [2.95, 6.38, 39.09], [-4.56, 9.46, 39.09], [-7.26, 7.92, 38.16], [-0.8, 3.35, 38.15], [1.89, 4.88, 37.25], [-3.5, 10.95, 37.25], [-5.11, 8.68, 36.38], [-0.8, 1.07, 36.38], [0.81, 3.35, 35.5], [-6.72, 6.4, 35.5], [-5.11, 10.96, 34.62], [1.33, 6.41, 34.6], [-0.25, 1.84, 33.67], [-5.67, 7.88, 33.68], [-7.27, 5.63, 32.81], [1.35, 4.11, 32.85], [2.91, 6.29, 31.99], [-4.53, 9.55, 32.05], [-7.28, 7.92, 31.09], [-0.79, 3.28, 31.18], [1.93, 4.74, 30.14], [-3.62, 11.11, 29.95], [-0.84, 5.59, 43.24], [-5.07, 4.17, 43.24], [-3.42, 6.51, 42.64], [-2.49, 3.26, 42.63], [-0.8, 7.92, 41.72], [-2.95, 9.45, 41.72], [-4.5, 4.98, 40.8], [-1.41, 4.78, 40.79], [-2.97, 2.58, 39.92], [-2.94, 7.18, 39.92], [-1.35, 9.43, 39.09], [-0.25, 6.42, 39.09], [-2.96, 4.88, 38.16], [-5.11, 6.4, 38.15], [-2.41, 7.93, 37.25], [0.81, 7.91, 37.25], [-0.8, 5.64, 36.38], [-5.11, 4.11, 36.38], [-3.5, 6.39, 35.5], [-2.41, 3.36, 35.5], [-0.8, 7.92, 34.58], [-2.94, 9.44, 34.6], [-4.58, 4.87, 33.65], [-1.34, 4.87, 33.66], [-3.0, 2.55, 32.82], [-2.92, 7.18, 32.85], [-1.39, 9.4, 31.86], [-0.21, 6.44, 31.86], [-2.95, 4.88, 31.22], [-5.13, 6.46, 31.18], [-2.52, 7.8, 30.12], [0.96, 8.03, 29.99]], "relaxed_positions_A": [[-4.3, 6.52, 7.89], [-2.15, 7.81, 7.16], [-2.14, 9.12, 9.47], [-4.3, 10.64, 9.59], [-4.3, 6.11, 11.74], [-2.15, 7.64, 11.69], [-2.15, 9.13, 13.86], [-4.3, 10.65, 13.86], [-4.3, 6.09, 16.01], [-2.15, 7.61, 16.01], [-2.15, 9.13, 18.17], [-4.3, 4.57, 18.17], [-4.3, 6.09, 20.32], [-2.15, 7.61, 20.32], [-2.15, 9.13, 22.47], [-4.3, 10.65, 22.47], [-4.38, 6.19, 24.52], [-2.1, 7.47, 24.46], [-2.05, 9.34, 26.23], [-4.14, 10.71, 27.0], [-5.06, 4.24, 29.31], [-0.87, 7.78, 28.15], [0.0, 0.43, 7.89], [-6.45, 7.81, 7.16], [-6.45, 9.12, 9.47], [0.01, 4.55, 9.59], [0.0, 0.02, 11.74], [-6.45, 7.64, 11.69], [-6.46, 9.13, 13.86], [0.0, 4.57, 13.86], [-4.3, 12.18, 16.01], [-6.46, 7.61, 16.01], [2.15, 3.04, 18.17], [-4.3, 10.65, 18.17], [0.0, 0.0, 20.32], [-6.46, 7.61, 20.32], [2.15, 3.04, 22.47], [0.0, 4.57, 22.47], [4.25, 6.07, 24.72], [-6.53, 7.65, 24.54], [-6.29, 9.13, 26.71], [-0.02, 4.3, 26.88], [-6.32, 6.68, 28.14], [-4.92, 8.7, 29.67], [0.0, 6.52, 7.89], [-2.15, 1.72, 7.16], [-2.14, 3.03, 9.47], [-4.3, 4.55, 9.59], [0.0, 6.11, 11.74], [-2.15, 1.55, 11.69], [-2.15, 3.04, 13.86], [-4.3, 4.57, 13.86], [0.0, 6.09, 16.01], [2.15, 7.61, 16.01], [-2.15, 3.04, 18.17], [0.0, 4.57, 18.17], [0.0, 6.09, 20.32], [2.15, 7.61, 20.32], [-2.15, 3.04, 22.47], [-4.3, 4.57, 22.47], [0.06, 5.95, 24.74], [2.11, 7.62, 24.75], [-2.32, 2.81, 27.16], [-4.26, 4.8, 26.75], [-0.78, 5.35, 29.21], [-0.91, 0.98, 29.56], [-5.14, 8.61, 43.27], [-0.76, 1.11, 43.27], [0.89, 3.45, 42.66], [-6.79, 6.28, 42.66], [-5.1, 10.95, 41.75], [1.35, 6.38, 41.75], [-0.2, 1.92, 40.82], [-5.71, 7.81, 40.82], [-7.27, 5.6, 39.95], [1.36, 4.12, 39.95], [2.95, 6.36, 39.12], [-4.55, 9.44, 39.12], [-7.26, 7.9, 38.18], [-0.8, 3.34, 38.18], [1.89, 4.87, 37.28], [-3.5, 10.94, 37.28], [-5.11, 8.66, 36.4], [-0.8, 1.05, 36.4], [0.81, 3.33, 35.53], [-6.72, 6.39, 35.53], [-5.1, 10.94, 34.65], [1.36, 6.39, 34.64], [-0.23, 1.8, 33.7], [-5.65, 7.87, 33.71], [-7.27, 5.61, 32.86], [1.36, 4.09, 32.91], [2.9, 6.28, 32.03], [-4.55, 9.55, 32.08], [-7.27, 7.92, 31.08], [-0.77, 3.27, 31.25], [1.94, 4.64, 30.21], [-3.59, 11.09, 29.95], [-0.84, 5.57, 43.27], [-5.06, 4.15, 43.27], [-3.42, 6.49, 42.66], [-2.48, 3.24, 42.66], [-0.8, 7.9, 41.75], [-2.95, 9.43, 41.75], [-4.5, 4.96, 40.82], [-1.41, 4.76, 40.82], [-2.97, 2.56, 39.95], [-2.94, 7.16, 39.95], [-1.35, 9.41, 39.12], [-0.25, 6.4, 39.12], [-2.96, 4.86, 38.18], [-5.11, 6.38, 38.18], [-2.41, 7.91, 37.28], [0.81, 7.89, 37.28], [-0.8, 5.62, 36.4], [-5.1, 4.1, 36.4], [-3.5, 6.37, 35.53], [-2.41, 3.34, 35.53], [-0.8, 7.9, 34.63], [-2.95, 9.41, 34.64], [-4.56, 4.84, 33.67], [-1.33, 4.86, 33.68], [-2.98, 2.51, 32.86], [-2.91, 7.18, 32.88], [-1.39, 9.38, 31.96], [-0.19, 6.4, 31.9], [-2.94, 4.85, 31.26], [-5.09, 6.44, 31.23], [-2.5, 7.74, 30.17], [1.01, 8.02, 30.02]], "largest_force_eV_per_A": 0.042}, "notes_on_the_results": {"warnings": ["r²SCAN all but closes InAs's gap, so its edges are less sure.", "The Fermi level has reached r²SCAN's own conduction band, whose carriers hold it back, so the barriers are less sure. The edges are read just behind the relaxed atoms.", "A negative barrier's size isn't reliable, since the edges were corrected after the charge had settled, and the k-mesh misses the band's extremum. It means that there is little or no barrier, and that the other is about the gap.", "The joined cell has rearranged, moving an atom of In in InAs by 2.5 Å, and another search could end elsewhere.", "The crystals have begun to react or mix, and the values include that. These atoms have lost at least half of their shortest bonds to their own crystal, and are bonded to the other: 1 As of InAs (from In to Nb)."]}, "run_times": ["structure search with the learned potential PET-MAD and D3 (130 atoms): 399 s on 16 vCPUs (AMD EPYC).", "r²SCAN+rVV10 potentials and edges of a bulk crystal in our DFT code (2 atoms): 4 s on 16 vCPUs (AMD EPYC).", "HSE06 band edges of a bulk crystal in our DFT code (2 atoms): 6 s on 16 vCPUs (AMD EPYC).", "r²SCAN+rVV10 relaxation of a slab in our DFT code, 5 runs (64 to 130 atoms): 38 to 301 s each on 16 vCPUs (AMD EPYC, Intel Xeon).", "r²SCAN+rVV10 single point of a slab in our DFT code, 2 runs (130 atoms): 246 to 262 s each on 60 vCPUs (Intel Xeon).", "r²SCAN+rVV10 single point of a slab in our DFT code, 3 runs (64 to 66 atoms): 37 to 80 s each on 16 vCPUs (AMD EPYC, Intel Xeon)."]}